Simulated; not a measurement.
{"property": "nucleation of a metal on a surface: a small cluster, flat against heaped", "metal": "Au", "atoms": 2, "substrate": "graphene", "series": ["Au clusters on graphene, by the number of atoms", "Clusters of 2 atoms on graphene, by the metal", "Clusters of 2 Au atoms, by the substrate"], "slab": "It's one free-standing layer. Its cell has 50 atoms.", "method": "Plane-wave PAW DFT, with a dipole correction, a 4×4 k-mesh and 0.05 eV of Gaussian smearing, from which the energies are extrapolated to none. r²SCAN+rVV10 (cutoff 450 eV) chose the structures. PBEsol (420 eV) and rev-vdW-DF2 (420 eV) relaxed those again wherever they give a value, with no wider search. Each of these has its own lattice constant. In the DFT code each final energy had a search for lower electronic states with collinear spins, which doesn't try every magnetic order. There is no spin–orbit, zero-point or thermal term, and no vibrations were calculated. The free atom is in each method's lowest state, which needn't be the real atom's.", "search": "The learned potentials PET-MAD-S v1.6.0 and PET-OMat-S v1.0.0 (with D3) and a third one relaxed 350 random, grown and altered starts, and any that split or came within 4.3 Å of its periodic image was dropped. r²SCAN+rVV10 at 450 eV on a 2×2 k-mesh shifted off Γ began to relax 15 of their low structures, and went on with 10, of which 6 had the full settings. A potential also chose some of the relaxations' steps, but every structure here ends on DFT's own forces (at most 0.06 eV/Å, or 0.08 in the other relaxed methods).", "definitions": "A cluster is heaped if an atom sits on top of others, or stands over 1.2 Å above one and clearly further from the slab, so an upright one counts. Any other is called flat, and can be tilted, puckered or even three-dimensional. Either may be a saddle. One under which a bond of the slab has parted counts apart, as reacted. Reactions, alloying and defects weren't searched for. But for their difference, the energies are of the lower of flat and heaped, and a positive binding is a gain.", "known_errors": "This method missed our own marks against measurements. In r²SCAN+rVV10, dimers' binding on metals had a median error of 47% (0.09 eV; always guessing the measured median gives 34%), too strong in 6 of 14, with the right sign in 10 of 11 changes over 0.1 eV. Lone atoms' binding, nearly all on metals, had a median error of 26% (0.53 eV; always guessing the measured median gives 15%), too strong in 21 of 26, with the right sign in 48 of 62 changes over 0.1 eV. Whether the flat cluster of six is the lower gave the observed wetting in 50 of 59 pairs, and wrongly said 'wets' in 9 and 'does not wet' in 0, while guessing that metals alone are wetted gets 50. No nitride, silica or passivated face was among these. A search of twice the effort from another seed, on 25 random pairs of this sort, ended over 0.1 eV lower for 8 of 129 structures and as much higher for 1 (by at most 1.2 eV, or 11% of that one's binding against free atoms). It found 6 forms that the first hadn't, and missed 3. With a denser mesh (and a metal one layer thicker) or a wider sheet, the binding per atom of 12 clusters of four against free atoms moved by at most 0.09 eV (2%). Heaped less flat moved by at most 0.11 eV (10% of its mean size), but for one case whose new search missed the lowest heap, by 2.0 eV.", "energies_eV": {"binding per atom, against lone adatoms": {"r²SCAN+rVV10": 1.22, "PBEsol": 1.33, "rev-vdW-DF2": 1.2}, "binding of the last atom, against a lone adatom": {"r²SCAN+rVV10": 2.44, "PBEsol": 2.67, "rev-vdW-DF2": 2.41}, "energy per atom over the bulk metal": {"r²SCAN+rVV10": 2.1, "PBEsol": 1.99, "rev-vdW-DF2": 1.78}, "binding per atom, against free atoms": {"r²SCAN+rVV10": 1.72, "PBEsol": 1.74, "rev-vdW-DF2": 1.59}}, "agreement_on_the_sign": {"binding per atom, against lone adatoms": "all 3 methods agree"}, "forms_not_found": {"flat": "Of the flat structures that r²SCAN+rVV10 followed, 7 became heaped."}, "structures_in_r²SCAN+rVV10": {"surface_cell_ang": [[12.27, 0.0], [6.14, 10.63]], "heaped": {"shape": "a line", "raised_atoms": 1, "distances_between_neighbours_ang": [2.47], "each_atom's_nearest_in_the_slab_ang": ["C 4.76", "C 2.35, C 2.35"], "heights_over_the_clean_slab's_highest_atom_but_H_ang": [4.82, 2.35], "largest_move_of_a_slab_atom_but_H_ang": 0.11, "bader_charge_e": -0.07, "atoms'_Hirshfeld_moments_muB": [0.0, 0.0], "moment_of_the_cell_muB": 0.0, "work_function_eV": 4.82, "binding_within_the_cluster_lifted_off_and_frozen_eV": 2.47, "binding_of_that_frozen_cluster_to_the_slab_eV": 0.97, "distance_to_its_periodic_image_ang": 12.3, "atoms_from_its_middle_ang": ["Au 0.00 0.00 1.24", "Au 0.00 0.00 -1.24"], "nearest_slab_atoms_ang": ["C 0.00 0.71 -3.47", "C 0.00 -0.72 -3.47", "C 1.23 1.42 -3.54", "C -1.24 1.42 -3.54", "C 1.23 -1.43 -3.54", "C -1.24 -1.43 -3.54"]}}, "lone_adatom": {"binding_against_the_free_atom_eV": {"r²SCAN+rVV10": 0.5, "PBEsol": 0.41, "rev-vdW-DF2": 0.38}, "in_r²SCAN+rVV10": {"each_atom's_nearest_in_the_slab_ang": ["C 2.35"], "heights_over_the_clean_slab's_highest_atom_but_H_ang": [2.49], "largest_move_of_a_slab_atom_but_H_ang": 0.14, "bader_charge_e": -0.07, "atoms'_Hirshfeld_moments_muB": [-0.8], "moment_of_the_cell_muB": -1.0, "work_function_eV": 4.75}}, "free_atom's_unpaired_electrons": {"r²SCAN+rVV10": 1.0, "PBEsol": 1.0, "rev-vdW-DF2": 1.0}, "bulk_metal_cohesive_energy_eV": {"r²SCAN+rVV10": 3.82, "PBEsol": 3.73, "rev-vdW-DF2": 3.37}, "clean_slab_in_r²SCAN+rVV10": {"work_function_eV": 4.27}, "run_times": ["relaxations with a learned potential, and not DFT, 6 runs (51 to 52 atoms): 1 to 7 s each on one shared H100.", "search for a cluster's structures on the learned potential PET-MAD-S v1.6.0, 2 runs (51 to 52 atoms): 74 to 180 s each on 8 vCPUs (AMD EPYC).", "search for a cluster's structures on the learned potential PET-OMat-S v1.0.0, 2 runs (51 to 52 atoms): 129 to 209 s each on 8 vCPUs (AMD EPYC).", "r²SCAN+rVV10 points of a first look at a cluster, in the DFT code, 6 runs (51 to 52 atoms): 57 to 93 s each on 8 vCPUs (AMD EPYC).", "r²SCAN+rVV10 points of a first look at a cluster (first steps chosen on PET-MAD-S v1.6.0, corrected to them), in the DFT code, 5 runs (51 to 52 atoms): 61 to 107 s each on 8 vCPUs (AMD EPYC).", "r²SCAN+rVV10 points of a first look at a cluster (first steps chosen on PET-OMat-S v1.0.0, corrected to them), in the DFT code, 10 runs (51 to 52 atoms): 56 to 111 s each on 8 vCPUs (AMD EPYC, Intel Xeon).", "r²SCAN+rVV10 points that relax a cluster (first steps chosen on PET-OMat-S v1.0.0, corrected to them), in the DFT code, 6 runs (51 to 52 atoms): 130 to 176 s each on 8 vCPUs (AMD EPYC).", "r²SCAN+rVV10 points that relax a cluster, in the DFT code, 2 runs (51 to 52 atoms): 45 to 87 s each on 8 vCPUs (AMD EPYC).", "r²SCAN+rVV10 points that relax a cluster, with the search for lower states, in the DFT code, 2 runs (52 atoms): 398 to 517 s each on 16 vCPUs (AMD EPYC, Intel Xeon 6975P-C).", "r²SCAN+rVV10 points that relax a cluster, with the search for lower states (first steps chosen on PET-MAD-S v1.6.0, corrected to them), in the DFT code, 4 runs (51 to 52 atoms): 144 to 791 s each on 16 vCPUs (AMD EPYC, Intel Xeon).", "r²SCAN+rVV10 points that relax a cluster, with the search for lower states (first steps chosen on PET-OMat-S v1.0.0, corrected to them), in the DFT code, 2 runs (51 to 52 atoms): 207 to 234 s each on 16 vCPUs (AMD EPYC).", "r²SCAN+rVV10 points that relax a cluster (first steps chosen on PET-MAD-S v1.6.0, corrected to them), in the DFT code, 3 runs (51 to 52 atoms): 45 to 50 s each on 8 vCPUs (AMD EPYC, Intel Xeon).", "PBEsol points that relax a cluster, with the search for lower states (first steps chosen on PET-MAD-S v1.6.0, corrected to them), in the DFT code (52 atoms): 79 s on 16 vCPUs (AMD EPYC).", "rev-vdW-DF2 points that relax a cluster, with the search for lower states (first steps chosen on PET-MAD-S v1.6.0, corrected to them), in the DFT code (52 atoms): 73 s on 16 vCPUs (AMD EPYC).", "r²SCAN+rVV10 single points of a cluster lifted off its slab, with the search for lower states, in the DFT code (2 atoms): 36 s on 8 vCPUs (AMD EPYC).", "r²SCAN+rVV10 scan of a sheet's lattice constant in the DFT code (2 atoms): 6 s on 8 vCPUs (AMD EPYC).", "r²SCAN+rVV10 relaxation of a clean slab (50 atoms): 83 s on 16 vCPUs (AMD EPYC).", "test of whether clusters break a slab's bonds, on the learned potential PET-MAD-S v1.6.0 (54 atoms): 72 s on 4 vCPUs (AMD EPYC).", "test of whether clusters break a slab's bonds, on the learned potential PET-OMat-S v1.0.0 (54 atoms): 58 s on 4 vCPUs (AMD EPYC).", "drawing of a cluster's random starts, 14 runs (51 to 56 atoms): 2 to 3 s each on 4 vCPUs (AMD EPYC).", "PBEsol scan of a sheet's lattice constant in the DFT code (2 atoms): 5 s on 8 vCPUs (AMD EPYC).", "PBEsol relaxation of a clean slab, 2 runs (50 atoms): 5 to 56 s each on 16 vCPUs (AMD EPYC).", "PBEsol points that relax a cluster, with the search for lower states (first steps chosen on PET-OMat-S v1.0.0, corrected to them), in the DFT code (51 atoms): 127 s on 16 vCPUs (AMD EPYC).", "rev-vdW-DF2 scan of a sheet's lattice constant in the DFT code (2 atoms): 8 s on 8 vCPUs (AMD EPYC).", "rev-vdW-DF2 relaxation of a clean slab, 2 runs (50 atoms): 7 to 63 s each on 16 vCPUs (AMD EPYC).", "rev-vdW-DF2 points that relax a cluster, with the search for lower states (first steps chosen on PET-OMat-S v1.0.0, corrected to them), in the DFT code (51 atoms): 149 s on 16 vCPUs (AMD EPYC).", "r²SCAN+rVV10 single point of a clean slab, with the search for lower states, in the DFT code (50 atoms): 63 s on 16 vCPUs (AMD EPYC).", "r²SCAN+rVV10 states of a free atom in the DFT code (1 atoms): 21 s on 8 vCPUs (AMD EPYC).", "r²SCAN+rVV10 relaxation of a bulk metal in the DFT code (1 atoms): 8 s on 8 vCPUs (AMD EPYC).", "PBEsol single point of a clean slab, with the search for lower states, in the DFT code (50 atoms): 43 s on 16 vCPUs (AMD EPYC).", "PBEsol states of a free atom in the DFT code (1 atoms): 10 s on 8 vCPUs (AMD EPYC).", "PBEsol relaxation of a bulk metal in the DFT code (1 atoms): 7 s on 8 vCPUs (AMD EPYC).", "rev-vdW-DF2 single point of a clean slab, with the search for lower states, in the DFT code (50 atoms): 51 s on 16 vCPUs (AMD EPYC).", "rev-vdW-DF2 states of a free atom in the DFT code (1 atoms): 17 s on 8 vCPUs (AMD EPYC).", "rev-vdW-DF2 relaxation of a bulk metal in the DFT code (1 atoms): 7 s on 8 vCPUs (AMD EPYC)."]}